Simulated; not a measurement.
{"formula": "WAs2O8", "space_group": "C2/m", "property": "orbital make-up of the electronic states", "method": {"name": "r²SCAN+rVV10, with Löwdin's projections of the states", "program": "our DFT code", "known_error": "In our tests on 61 crystals, our DFT code and VASP agreed within 0.05 eV on a centre and 1 point on a share nine times in ten, but another choice of orbitals often changes a share by 10 to 60% of itself, and typically moves a centre by 0.1 eV, or by 0.3 for an early metal's d and 0.7 for a metal's p."}, "notes": ["Our DFT code projects the states on free atoms' orbitals, made orthogonal by Löwdin's method, and our own script averages over energy, so counts and shares are approximate.", "A shell's centre is the mean energy of the middle 80% of its filled states, over all its element's atoms, and its marks are the means around their 10% and 90% points. Its count includes its share of the bonds, so a formally empty shell has one too.", "What a shell has below the lowest energy that is counted, as in the 2s bands of N, O and F, is left out, so its count can be short.", "Energies are from the valence-band top, and states are counted down to −12 eV, or −17 for As 4s. A shell may have gaps between its marks, so its centre is a mean and needn't be a level. Weight in a distant band can pull a mark far out, and the centre too.", "The shares of the highest filled and the lowest empty state are means over any states that are degenerate with them. Those within 0.3 eV can differ, since a flatter band nearby can outweigh that state.", "The rest of the states lies in shells that aren't named, such as most elements' outer s, or in no orbital, as between the atoms. Most metals' empty p shells aren't projected on, so their neighbours' counts and shares take in part of that weight.", "These states are calculated without spin–orbit coupling, which would split W 5d.", "The remaining notes are on the crystal's structure and ground state.", "The gap in r²SCAN+rVV10 is typically 20 to 30% too narrow, by our tests."], "values": {"filled_shells": {"W 5d": {"electrons_per_atom": 3.1, "centre_eV": -4.28, "lower_mark_eV": -7.4, "upper_mark_eV": -2.2}, "As 4s": {"electrons_per_atom": 0.5, "centre_eV": -9.17, "lower_mark_eV": -10.6, "upper_mark_eV": -5.1}, "As 4p": {"electrons_per_atom": 1.2, "centre_eV": -5.11, "lower_mark_eV": -7.7, "upper_mark_eV": -1.8}, "O 2p": {"electrons_per_atom": 4.9, "centre_eV": -2.62, "lower_mark_eV": -6.6, "upper_mark_eV": -0.5}}, "shares_within_0.3_eV_of_the_valence_band_top_percent": {"O 2p": 97, "As 4p": 1, "the rest": 1}, "shares_within_0.3_eV_of_the_conduction_band_bottom_percent": {"W 5d": 64, "O 2p": 21, "As 4p": 6, "As 4s": 2, "the rest": 6}, "shares_of_the_highest_filled_state_percent": {"O 2p": 97, "As 4p": 1, "the rest": 1}, "shares_of_the_lowest_empty_state_percent": {"W 5d": 63, "O 2p": 19, "As 4p": 6, "As 4s": 4, "the rest": 8}}, "structure": {"cell": {"a": 15.398, "b": 5.295, "c": 7.271, "beta": 102.94}, "sites": [["W", "4i", 0.0918, 0, 0.2897], ["As", "4i", 0.3359, 0, 0.9529], ["As", "4i", 0.345, 0, 0.3931], ["O", "4i", -0.0204, 0, 0.2337], ["O", "4i", 0.2285, 0, 0.8843], ["O", "4i", 0.2371, 0, 0.3664], ["O", "4i", 0.3864, 0, 0.1927], ["O", "8j", 0.1065, 0.256, 0.1154], ["O", "8j", 0.103, 0.2507, 0.4883]], "relaxed_in": "r²SCAN+rVV10", "starting_structure": "a guess, made by putting other elements into another crystal's structure, and relaxing or resizing it with learned potentials"}, "ground_state": {"method": "r²SCAN+rVV10", "program": "our DFT code", "energy_above_hull_meV_per_atom": 69, "magnetic_order": "none"}, "run_times": {"this_property": ["Our DFT code, r²SCAN+rVV10 single point with density of states (22 atoms, 100 k-points, 968-point k-mesh for the density of states): 61 s on 16 vCPUs (AMD EPYC)."]}}